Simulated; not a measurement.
{"formula": "Y2Rh6Si", "space_group": "Fm-3m", "property": "orbital make-up of the electronic states", "method": {"name": "r²SCAN, with Löwdin's projections of the states", "program": "our DFT code", "known_error": "In our tests on 61 crystals, our DFT code and VASP agreed within 0.05 eV on a centre and 1 point on a share nine times in ten, but another choice of orbitals often changes a share by 10 to 60% of itself, and typically moves a centre by 0.1 eV, or by 0.3 for an early metal's d and 0.7 for a metal's p."}, "notes": ["Our DFT code projects the states on free atoms' orbitals, made orthogonal by Löwdin's method, and our own script averages over energy, so counts and shares are approximate.", "A shell's centre is the mean energy of the middle 80% of its filled states, over all its element's atoms, and its marks are the means around their 10% and 90% points. Its count includes its share of the bonds, so a formally empty shell has one too.", "Energies are from the Fermi level, and states are counted down to −12 eV, or −17 for Y 4d and Si 3p. A shell may have gaps between its marks, so its centre is a mean and needn't be a level. Weight in a distant band can pull a mark far out, and the centre too.", "Densities of states are of both spins, and are converged to about 5%, except beside narrow peaks and in dips. Those at the Fermi level are averaged over about 0.1 eV, so beside a steep edge they take in its tail.", "The rest of the states lies in shells that aren't named, such as most elements' outer s, or in no orbital, as between the atoms. Most metals' empty p shells aren't projected on, so their neighbours' counts and shares take in part of that weight.", "The d shell of Y is wide enough to take in part of the neighbours' states, so its weight in the filled states and at the Fermi level can be too high."], "structure": {"cell": {"a": 8.391}, "sites": [["Y", "8c", 0.25, 0.25, 0.25], ["Rh", "24e", 0.2707, 0, 0], ["Si", "4a", 0, 0, 0]], "relaxed_in": "r²SCAN", "starting_structure": "a guess, made by putting other elements into another crystal's structure, and relaxing or resizing it with learned potentials"}, "values": {"filled_shells": {"Y 4d": {"electrons_per_atom": 2.0, "centre_eV": -2.46, "lower_mark_eV": -4.6, "upper_mark_eV": -0.5}, "Rh 4d": {"electrons_per_atom": 8.4, "centre_eV": -2.44, "lower_mark_eV": -4.3, "upper_mark_eV": -0.8}, "Si 3p": {"electrons_per_atom": 2.6, "centre_eV": -4.29, "lower_mark_eV": -5.7, "upper_mark_eV": -1.3}}, "states_at_the_fermi_level_per_eV_per_atom": 0.8, "mean_states_per_eV_per_atom_in_ranges_from_the_fermi_level": {"−1.5 to 0 eV": 1.19, "−0.3 to 0 eV": 0.79, "0 to 0.3 eV": 0.89, "0 to 1.5 eV": 0.31}, "shares_at_the_fermi_level_percent": {"Rh 4d": 82, "Y 4d": 7, "Si 3p": 2, "the rest": 9}, "states_at_the_fermi_level_per_eV_per_atom_of_its_element": {"Y 4d": 0.25, "Rh 4d": 0.99, "Si 3p": 0.16}}, "ground_state": {"method": "r²SCAN", "program": "our DFT code", "energy_above_hull_meV_per_atom": 2, "magnetic_order": "none"}, "notes_on_the_results": {"notes": ["Within 1.5 eV of the Fermi level the density of states, per eV and atom and averaged over about 0.1 eV, is highest (2.38) at −1.10 eV. It stays above half of that from −1.43 to −0.93 eV. Within 1.5 eV of the Fermi level it is lowest (0.027) at +1.25 eV."]}, "run_times": {"this_property": ["Our DFT code, r²SCAN single point with density of states (9 atoms, 8×8×8 k-mesh, 14×14×14 k-mesh for the density of states): 28 s on 4 vCPUs (AMD EPYC)."]}}